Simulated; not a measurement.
{"formula": "Nb3Mo2Rh", "space_group": "Cmmm", "property": "orbital make-up of the electronic states", "method": {"name": "r²SCAN, with Löwdin's projections of the states", "program": "our DFT code", "known_error": "In our tests on 61 crystals, our DFT code and VASP agreed within 0.05 eV on a centre and 1 point on a share nine times in ten, but another choice of orbitals often changes a share by 10 to 60% of itself, and typically moves a centre by 0.1 eV, or by 0.3 for an early metal's d and 0.7 for a metal's p."}, "notes": ["Our DFT code projects the states on free atoms' orbitals, made orthogonal by Löwdin's method, and our own script averages over energy, so counts and shares are approximate.", "A shell's centre is the mean energy of the middle 80% of its filled states, over all its element's atoms, and its marks are the means around their 10% and 90% points. Its count includes its share of the bonds, so a formally empty shell has one too.", "Energies are from the Fermi level, and states are counted down to −12 eV, or −17 for Nb 4d and Mo 4d. A shell may have gaps between its marks, so its centre is a mean and needn't be a level. Weight in a distant band can pull a mark far out, and the centre too.", "Densities of states are of both spins, and are converged to about 5%, except beside narrow peaks and in dips. Those at the Fermi level are averaged over about 0.1 eV, so beside a steep edge they take in its tail.", "The rest of the states lies in shells that aren't named, such as most elements' outer s, or in no orbital, as between the atoms. Most metals' empty p shells aren't projected on, so their neighbours' counts and shares take in part of that weight."], "values": {"filled_shells": {"Nb 4d": {"electrons_per_atom": 4.1, "centre_eV": -2.63, "lower_mark_eV": -4.5, "upper_mark_eV": -0.8}, "Mo 4d": {"electrons_per_atom": 5.3, "centre_eV": -2.29, "lower_mark_eV": -4.2, "upper_mark_eV": -0.7}, "Rh 4d": {"electrons_per_atom": 8.2, "centre_eV": -3.41, "lower_mark_eV": -4.6, "upper_mark_eV": -1.4}}, "states_at_the_fermi_level_per_eV_per_atom": 0.54, "mean_states_per_eV_per_atom_in_ranges_from_the_fermi_level": {"−1.5 to 0 eV": 0.87, "−0.3 to 0 eV": 0.57, "0 to 0.3 eV": 0.65, "0 to 1.5 eV": 0.82}, "shares_at_the_fermi_level_percent": {"Nb 4d": 41, "Mo 4d": 27, "Rh 4d": 20, "the rest": 11}, "states_at_the_fermi_level_per_eV_per_atom_of_its_element": {"Nb 4d": 0.45, "Mo 4d": 0.44, "Rh 4d": 0.66}}, "structure": {"cell": {"a": 4.535, "b": 13.615, "c": 6.386}, "sites": [["Nb", "4k", 0, 0, 0.2472], ["Nb", "8n", 0, 0.3349, 0.2445], ["Mo", "2b", 0.5, 0, 0], ["Mo", "2c", 0.5, 0, 0.5], ["Mo", "4i", 0, 0.1674, 0], ["Rh", "4j", 0, 0.1676, 0.5]], "relaxed_in": "r²SCAN", "starting_structure": "a guess, made by putting other elements into another crystal's structure, and relaxing or resizing it with learned potentials"}, "ground_state": {"method": "r²SCAN", "program": "our DFT code", "energy_above_hull_meV_per_atom": 12, "magnetic_order": "none"}, "notes_on_the_results": {"notes": ["Within 1.5 eV of the Fermi level the density of states, per eV and atom and averaged over about 0.1 eV, is highest (1.50) at the lower end of that range. Within 1.5 eV of the Fermi level it is lowest (0.51) at −0.05 eV."]}, "run_times": {"this_property": ["Our DFT code, r²SCAN single point with density of states (12 atoms, 384 k-points, 2,475-point k-mesh for the density of states): 53 s on 16 vCPUs (AMD EPYC)."]}}